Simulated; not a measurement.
{"reaction": "HfF4 + SiCl2 → Hf(SiCl2F)F3", "what": "Insertion in the gas: SiCl2 inserts into the Hf–F bond.", "about": "One reaction of two uncharged molecules in the gas. The first is a precursor for atomic layer or chemical vapour deposition, a fragment of one or the product of its earlier exchanges, and the other a co-reactant, etchant, by-product or radical that it may meet. Such reactions run where doses overlap, and are only analogues of those on a surface. The reaction was listed by rule, so the same pair may react faster in another way, and its molecules may never have been made. Each is taken as a monomer, though some, such as BH3 and many of Al's, dimerise. Formulas show which atoms are joined, and no multiple bonds.", "method": {"program": "PySCF 2.15.1, in Gaussian basis sets with density fitting. Elements beyond Kr have scalar-relativistic core potentials, and lighter ones no relativity.", "search": "The learned potential OrbMol-v2 searched each molecule's shapes, conformers and spins. It sought the path from random guesses with the bonds half made, and by drawing the free molecules together, and followed each saddle down on both sides. Isomers of one complex are taken to interconvert freely.", "structures": "The lowest few forms of each molecule and the lowest path's saddles were relaxed in ωB97X-D3(BJ), in def2-TZVP with def2-SVP on C and H. So were that path's intermediates, and the reactants' complex and the deepest one where the potential binds them by over 34 kJ/mol, in one whole spin. That functional also gave the harmonic vibrations (by finite differences), the dipoles, the Mayer bond orders and the Hirshfeld charges, whose free atoms are spherical, spin-restricted Hartree–Fock ones.", "energies": "Single points on those structures in def2-TZVPD, with no counterpoise correction. ωB97M-V is the main method, and each molecule has the spin that is lowest in it. Open shells are unrestricted, and so is a singlet saddle, pair's complex or molecule with a partly filled d shell, where ωB97X-D3(BJ) finds that lower. Those states were tested for stability only in that functional, from which the others start. The d⁰ molecules of Cr, Ru and Os were tested too, unless a doubt says otherwise, but are taken as open shells only where all four functionals prefer that by 8 kJ/mol or more, since exact exchange favours it. Other singlet molecules are restricted and untested. r²SCAN has no exact exchange, and usually puts barriers too low. Spin–orbit coupling is left out, but for the levels of free O, OH and halogen atoms, which are from separate first-order PBE0 runs in our DFT code.", "CCSD(T)": "On restricted Hartree–Fock orbitals with a frozen core, in def2-TZVPP, plus MP2's change on going to def2-QZVPP. It isn't extrapolated to a complete basis. Transition metals' outer s and p shells, and the d shells of Ga to Br and In to I, are correlated in these valence bases with no counterpoise correction, which overbinds their saddles and complexes (by up to 26 kJ/mol, or 39%, in a few tests in MP2).", "thermal_terms": "Ideal gases at 1 bar, of rigid rotors with unscaled harmonic vibrations, each in one conformer. The entropy of modes under about 100 cm⁻¹ is damped by Grimme's formula. All the methods share these terms."}, "known_errors": ["Against measurements on small molecules, ωB97M-V missed three of our five marks. Its reaction enthalpies are off by 7 kJ/mol on average (8%) in 27 cases with no transition metal, which passed, and by 20 (24%) in 14 with one, which missed. Its 16 rates of abstraction are off threefold on average, which passed. Its 12 other rates are off twentyfold, and their changes between like cases by 106%, which missed. The worst are its only two of transition metals: Ti(NMe2)4 with NH3 is ten million times too slow, for no known reason, and Fe(CO)4 with H2, which changes spin, 20,000 times too fast. Its 20 activation energies are off by 7 kJ/mol (42%), which missed. In that order CCSD(T), which lacks that Ti case, is off by 6%, 16%, elevenfold, eightfold and 21%. Four more cases have no calculated rate. Nearly all the rates are of silanes and germanes, and none is of Mo, W, Ru, Rh or Ir, nor of an exchange between centres, a silylation, an addition to an oxo or a transfer of O.", "In 47 random cases with a rate, most of them small, a separate search from other random starts gave one over ten times higher in 1 (2%), by 300,000 times, and over ten times lower in 2.", "DFT refines only the potential's lowest saddle for a stage, unless that fails. "], "molecules": {"HfF4": {"spin": "singlet", "reacting_bonds": ["Hf–F 1.90 Å, order 0.98"], "charges_e": ["Hf +1.07"], "dipole_D": 0.01, "symmetry_number": 12}, "SiCl2": {"spin": "singlet", "dipole_D": 0.89, "symmetry_number": 2}, "Hf(SiCl2F)F3": {"spin": "singlet", "reacting_bonds": ["Hf–Si 2.68 Å, order 0.77", "Si–F 1.59 Å, order 1.17"], "charges_e": ["Hf +0.81", "Si +0.28"], "dipole_D": 0.72, "symmetry_number": 1}}, "the_parted_bond_in_the_product": "Hf–F 3.84 Å, order 0.00", "reaction_enthalpy_at_298_K_kJ_mol": {"ωB97M-V": -51.2, "PW6B95-D3(BJ)": -59.8, "PBE0-D3(BJ)": -66.7, "r²SCAN-D4": -70.4, "CCSD(T)": -57.8, "range": "19.2 kJ/mol, 31% of their mean size", "signs": "agree"}, "of_which_zero_point_kJ_mol": 6.1, "reaction_entropy_at_298_K_J_mol_K": -145.9, "ωB97M-V_reaction_free_energy_at_1_bar_kJ_mol": {"100 °C": 4.2, "200 °C": 20.0, "300 °C": 35.9, "400 °C": 51.7}, "paths": [{"whole_spin": "singlet", "tries": 192, "path": "The lowest found, which DFT didn't confirm whole, so it has no rate. A lower one may exist.", "stages": [{"no_barrier": "On the potential the free reactants can fall together into an intermediate with both the old and the new bonds with no barrier. ωB97X-D3(BJ) single points at 19 places on that approach, from +0 to -141 kJ/mol over those molecules in their lowest spins, show none over 4 kJ/mol, though one between two of them wouldn't show, and that functional and basis tend to bind more than ωB97M-V does."}, {"no_saddle_in_DFT": "The potential has one between an intermediate with both the old and the new bonds and the product. DFT converged no saddle from it.", "electronic_energy_of_the_potentials_saddle_over_the_free_reactants_kJ_mol": {"ωB97M-V": -37.6, "PW6B95-D3(BJ)": -45.4, "PBE0-D3(BJ)": -54.0, "r²SCAN-D4": -57.6, "range": "20.0 kJ/mol, 41% of their mean size", "signs": "agree"}}], "lowest_complexes_found": [{"what": "an intermediate with both the old and the new bonds", "enthalpy_over_the_free_reactants_at_298_K_kJ_mol": {"ωB97M-V": -103.1, "PW6B95-D3(BJ)": -102.2, "PBE0-D3(BJ)": -92.0, "r²SCAN-D4": -98.8, "range": "11.1 kJ/mol, 11% of their mean size", "signs": "agree"}, "entropy_at_298_K_J_mol_K": -163.2, "parting": ["Hf–F 2.28 Å, order 0.27"], "forming": ["Hf–Si 3.13 Å, order 0.03", "Si–F 1.74 Å, order 0.78"], "other_bonds_between_the_two": ["Hf–Cl 2.67 Å, order 0.40", "Hf–Cl 2.67 Å, order 0.40"], "charge_on_the_first_reactants_atoms_e": -0.16}]}], "notes_on_the_results": {"doubts": ["In the product an atom bridges the metal and a Si (Si–Cl 2.19 Å, order 0.87), which its formula doesn't show."]}, "run_times": ["search over shapes, conformers and spins, with the learned potential OrbMol-v2, 3 runs (3 to 8 atoms): 10 to 24 s each on 4 vCPUs (AMD EPYC, Intel Xeon).", "ωB97X-D3(BJ) relaxations and vibrations, and single points in four functionals, in PySCF, 2 runs (5 to 8 atoms): 80 to 980 s each on 8 vCPUs (AMD EPYC).", "ωB97X-D3(BJ) relaxations and vibrations, and single points in four functionals, in PySCF (3 atoms): 74 s on 4 vCPUs (AMD EPYC).", "search for a reaction's path, with the learned potential OrbMol-v2, 2 runs (8 atoms): 141 to 218 s each on 16 vCPUs (AMD EPYC).", "ωB97X-D3(BJ) single points along a path, in PySCF (8 atoms): 198 s on 8 vCPUs (AMD EPYC).", "ωB97X-D3(BJ) saddle search and vibrations, and single points in four functionals, in PySCF (8 atoms): 3,348 s on 8 vCPUs (Intel Xeon).", "ωB97X-D3(BJ) relaxation of a complex, its vibrations, and single points in four functionals, in PySCF, 2 runs (8 atoms): 495 to 1,098 s each on 8 vCPUs (AMD EPYC).", "CCSD(T) in a triple-zeta basis, and MP2 in that and a quadruple-zeta one, in PySCF (5 atoms): 209 s on 8 vCPUs (AMD EPYC).", "CCSD(T) in a triple-zeta basis, and MP2 in that and a quadruple-zeta one, in PySCF (3 atoms): 32 s on 4 vCPUs (AMD EPYC).", "CCSD(T) in a triple-zeta basis, and MP2 in that and a quadruple-zeta one, in PySCF (8 atoms): 1,799 s on 16 vCPUs (AMD EPYC)."]}